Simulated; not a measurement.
{"formula": "V4CN", "space_group": "P2_1/c", "property": "plasma frequency and Fermi velocity", "method": {"name": "r²SCAN", "program": "The DFT code and BoltzTraP2 26.3.1", "known_error": "In our tests on 28 metals, its plasma frequencies missed the measured ones by 13% in the median and were mostly too high, most of all in the magnets Fe and FeSn, at 1.7 and 2.6 times the measured."}, "notes": ["BoltzTraP2 interpolated the bands from 3504 irreducible k-points. The sums over the Fermi surface are at 300 K, without spin–orbit coupling. The plasma frequency is Drude's, unscreened. All electrons are taken to have one mean free path λ, which isn't calculated. Correlations that make electrons heavier are left out."], "caution": "The crystal's structure or ground state is in some doubt; see the notes after the results.", "structure": {"cell": {"a": 5.655, "b": 4.463, "c": 5.746, "beta": 119.48}, "sites": [["V", "4e", 0.1769, 0.2412, 0.3484], ["V", "4e", 0.3299, 0.7402, 0.1547], ["C", "2a", 0, 0, 0], ["N", "2b", 0.5, 0, 0]], "relaxed_in": "r²SCAN", "starting_structure": "a guess, made by putting other elements into another crystal's structure, and relaxing or resizing it with learned potentials"}, "values": {"plasma_frequency_eV": 3.9, "rms_fermi_velocity_1e5_m_per_s": 3.39, "resistivity_times_mean_free_path_1e-16_ohm_m2": 11.6, "lowest_plasma_frequency_eV": 3.7, "highest_plasma_frequency_eV": 4.21, "resistivity_times_mean_free_path_along_best_axis_1e-16_ohm_m2": 10.1, "resistivity_times_mean_free_path_along_worst_axis_1e-16_ohm_m2": 12.7}, "ground_state": {"method": "r²SCAN", "program": "dft", "energy_above_hull_meV_per_atom": 0, "magnetic_order": "none"}, "notes_on_the_results": {"notes": ["The plasma frequency is 4.21 eV along b, 3.78 at 5° from a and 3.70 at 5° from the normal to the ab plane, with a root mean square of 3.90. On their own k-mesh, these sums have 0.53 states per eV and atom at the Fermi level.", "The resistivity times λ is 10.1 × 10⁻¹⁶ Ω m² along b, 12.3 at 9° from a and 12.7 at 9° from the normal to the ab plane, with a harmonic mean of 11.6.", "The remaining notes are on the crystal's structure and ground state.", "Learned potentials relaxed some other structures of this formula and put them higher, and DFT didn't calculate them, so one may still be lower."]}, "run_times": {"this_property": ["r²SCAN single point with band energies, 9 runs (12 atoms, 392 k-points): from 13 s (bands at 170 k-points) to 28 s (bands at 1,278 k-points) on 16 vCPUs (AMD EPYC), summing to 2.9 min.", "BoltzTraP2, band interpolation and Boltzmann transport, 3 runs (12 atoms): from 5 s (10 bands, 462 irreducible k-points) to 8 s (10 bands, 1,278 irreducible k-points) on 4 vCPUs (AMD EPYC), summing to 19 s.", "BoltzTraP2, band interpolation and Boltzmann transport (12 atoms, 10 bands, 3,504 irreducible k-points): 45 s on 32 vCPUs (AMD EPYC).", "Together these used 72 vCPU-minutes."]}}